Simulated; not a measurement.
{"formula": "Rb3Lu(BO3)2", "space_group": "P-3m1", "property": "relaxed structure and formation energy", "method": {"name": "r²SCAN", "program": "dft", "known_error": "On oxides and halides in our tests, it missed measured formation enthalpies by 0.07 eV per atom and volumes by 1% on average. Its competing phases and elements may have used any of our builds. Put on one zero, their energies agreed within 0.13 meV per atom in nine of ten, but about one magnetic run in fifty ended in another state."}, "notes": ["A learned potential took the relaxation's first steps, and DFT finished it. No distortion of lower symmetry was looked for, except any that an order of spins or orbitals brings, so the crystal may be unstable against one.", "The hull is built from a list of measured and predicted phases of these elements, in the same method. Most of those were relaxed by a learned potential and then loosely by DFT, which in a few left the potential's cell as it was.", "A label such as Rb1 counts that element's sites, in the structure's order.", "The formation energy is relative to bcc Rb, hcp Lu (ferromagnetic in r²SCAN, unlike the real metal; the moments lower that metal by about 25 meV per Lu atom), α-rhombohedral B and O₂ molecules.", "Our list of phases has no other structure of this formula, so none was compared.", "The gap in r²SCAN is typically 20 to 30% too narrow, by our tests."], "values": {"formation_energy_eV_per_atom": -2.64, "energy_above_hull_meV_per_atom": 0, "cohesive_energy_eV_per_atom": 5.64, "band_gap_eV": 3.28, "gap_is_direct": true, "least_direct_gap_eV": 3.28, "density_g_per_cm3": 4.85, "volume_Å3_per_atom": 15.68, "magnetic_order": "none", "dimensions_of_bonding": 3, "is_polar": false, "nearest_neighbours_Å": {"B–O": 1.39, "Lu–O": 2.24, "Rb–O": 2.83}, "neighbours": {"Rb1": "6 O at 2.87 Å", "Rb2": "9 O (6 at 2.83 and 3 at 3.42 Å)", "Lu": "6 O at 2.24 Å [LuO₆ octahedron]", "B": "3 O at 1.39 Å", "O": "1 B at 1.39 Å, 1 Lu at 2.24 Å and 4 Rb (2 at 2.83, 1 at 2.87 and 1 at 3.42 Å)"}, "shortest_distances_of_other_pairs_Å": {"Rb–B": 3.11, "Rb–Lu": 3.52, "Rb–Rb": 3.63}, "lowest_mixture_of_other_formulas": [{"formula": "Rb3Lu2(BO3)3", "space_group": "Pna2_1", "share_of_atoms": 0.708, "formation_energy_eV_per_atom": -2.867, "structure_is_by_analogy": true}, {"formula": "Rb3BO3", "space_group": "P2_1/c", "share_of_atoms": 0.292, "formation_energy_eV_per_atom": -2.045, "structure_is_by_analogy": true}], "energy_above_that_mixture_meV_per_atom": -13}, "structure": {"cell": {"a": 5.555, "c": 7.04}, "sites": [["Rb", "1a", 0, 0, 0], ["Rb", "2d", "1/3", "2/3", 0.2419], ["Lu", "1b", 0, 0, 0.5], ["B", "2d", "1/3", "2/3", 0.6841], ["O", "6i", 0.1891, 0.8109, 0.6852]], "relaxed_in": "r²SCAN", "before_relaxation": {"source": "a guess, made by putting other elements into another crystal's structure, and relaxing or resizing it with learned potentials", "space_group": "P-3m1", "cell": {"a": 5.54, "c": 7.072}, "sites": [["Rb", "1a", 0, 0, 0], ["Rb", "2d", "1/3", "2/3", 0.2357], ["Lu", "1b", 0, 0, 0.5], ["B", "2d", "1/3", "2/3", 0.6814], ["O", "6i", 0.1888, 0.8112, 0.6837]]}}, "notes_on_the_results": {"notes": ["Through its 6 O, Lu shares corners with 6 B. Through its 3 O, B shares corners with 3 Lu. That count leaves out Rb.", "The relaxed crystal is itself among the listed phases, one built by analogy with a form of Rb₃YB₂O₆.", "No moments survive from a start with parallel spins.", "The band gap is direct, at Γ."]}, "run_times": {"relaxation_and_ground_state": ["The learned potential PET-MAD, first guess at the structure, which DFT may not use (12 atoms): 16 s on 4 vCPUs (AMD EPYC).", "r²SCAN single point, 2 runs (12 atoms): 8 s (288 k-points) and 11 s (4×4×4 k-mesh, spin-polarised) on 4 vCPUs.", "r²SCAN relaxation (12 atoms, 4×4×4 k-mesh, 6 steps): 14 s on 4 vCPUs (Intel Xeon).", "r²SCAN single point with band energies, 2 runs (12 atoms, 4×4×4 k-mesh): 6 s (bands at 7 k-points) and 8 s (bands at 38 k-points) on 4 vCPUs (AMD EPYC).", "Together these used 4.2 vCPU-minutes."]}}